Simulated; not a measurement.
{"formula": "TaNiPt4", "space_group": "Cmmm", "property": "Bader charges", "method": {"name": "r²SCAN, with Bader's analysis of the density", "program": "our DFT code", "known_error": "In our tests on over 100 crystals, our DFT code's and VASP's mean charges of an element differed by 0.01 e in the median, and by about 0.3 e at most, in perchlorates, where our DFT code's match a calculation with all the electrons."}, "notes": ["A Bader charge is not an oxidation state: in a salt it's usually smaller, and in an alloy it also counts how the atoms share the space.", "Our own script averages the atoms' charges, and gives any maximum of the density on a bond between two like atoms of a non-metal or metalloid to those atoms.", "Electrons between the atoms, as in an electride, count as an atom's unless the density has a maximum there.", "The values leave out spin–orbit coupling."], "structure": {"cell": {"a": 3.883, "b": 11.737, "c": 3.901}, "sites": [["Ta", "2a", 0, 0, 0], ["Ni", "2c", 0.5, 0, 0.5], ["Pt", "4i", 0, 0.3453, 0], ["Pt", "4j", 0, 0.1607, 0.5]], "relaxed_in": "r²SCAN", "starting_structure": "a guess, made by putting other elements into another crystal's structure, and relaxing or resizing it with learned potentials"}, "values": {"mean_charges_e": {"Ta": 1.84, "Ni": 0.11, "Pt": -0.49}, "mean_basin_volumes_Å3": {"Ta": 11.4, "Ni": 10.5, "Pt": 16.8}}, "ground_state": {"method": "r²SCAN", "program": "our DFT code", "energy_above_hull_meV_per_atom": 0, "magnetic_order": "none"}, "run_times": {"this_property": ["Our DFT code, r²SCAN single point with Bader charges (6 atoms, 972 k-points): 27 s on 4 vCPUs (AMD EPYC)."]}}